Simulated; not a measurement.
{"subject": "Segregation of Mg to the Σ13 (320)[001] symmetric tilt boundary of Cu (fcc)", "series": ["Guests at the Σ13 (320)[001] symmetric tilt boundary of Cu (fcc), in which the guest changes", "Mg at the grain boundaries of Cu (fcc), in which the boundary changes", "Mg at the Σ13 (320)[001] symmetric tilt boundary of fcc metals, in which the host changes"], "method": "Plane-wave PAW r²SCAN, at a cutoff of 450 eV, with no spin–orbit coupling, zero-point energy or entropy. The periodic cell has 150 sites and one guest for every 0.69 nm² of the boundary, 8.4 Å from its images. Its size is fixed, and its second boundary, whose atoms are held, is 12.6 Å away. The learned potential PET-MAD proposed forms at the boundary from 23 starts. r²SCAN relaxed 7 of those forms, mostly the likeliest to be lowest. The perfect crystal, in a cell of 108 sites, was searched likewise. The starts had the guest both on sites and in holes, and an atom that it replaces goes to the perfect crystal. A guest beside a vacancy wasn't tried, and a large one may lie lower there. Relaxations ran to 0.015 eV/Å, looser than the program's default, on 6 k-points with a Gaussian smearing of 0.25 eV. Each energy is a single point on 35 k-points, at a smearing of 0.15 eV, with a search for lower electronic states, extrapolated to no smearing. In those the program solves a few k-points and interpolates to the rest, which isn't its default, and the search's trials take a coarser mesh. The other cells' meshes are about as dense. The other methods are such single points on r²SCAN's lowest structures, scaled to their own volume of Cu: PBEsol (360 eV, lengths × 0.9964) and RPBE (360 eV, lengths × 1.0269). Neighbours are an element's atoms up to 1.25 times as far as its nearest. A segregation energy is a form's energy less that of the guest's lowest form in the perfect crystal, so a negative one means that the boundary binds it. Whether the guest would dissolve or precipitate isn't tested.", "known_errors": "In our tests on 14 cases in metals, twice the area moved the lowest segregation energy by 0.04 eV on average (6% of the mean size, and at most 0.20 eV), and the change in the work of separation by 0.05 eV on average (5% of the mean size, and at most 0.39 eV). Harder searches on other potentials found a form over 0.05 eV lower, in the bulk or at the boundary, in none of 40 random cases, and on the faces in 1 of 40.", "lab_check": "This sort missed its lab check, of segregation energies in metals. Differences between guests' enthalpies in one metal were off by 0.43 eV, or 139% of their measured size. The median of three of our higher-energy boundaries stood for a polycrystal. Ours is the lowest site's energy at 0 K, while a measurement is made hot, and averages over many sites.", "clean_boundary": {"method": "r²SCAN", "crystal": "fcc", "sigma": 13, "disorientation_deg": 22.62, "energy_J_m2": 0.842, "excess_volume_A": 0.23, "work_of_separation_J_m2": 3.01, "roomiest_hole_radius_A": 1.97, "roomiest_hole_radius_in_the_bulk_A": 1.79, "repeat_in_coincidence_cells": 1, "found_by": "A search of 3,648 trials on interatomic potentials, ranked by the learned PET-MAD, varied the grains' slide, the boundary's number of atoms and its repeat, at the crystal's composition. r²SCAN relaxed the lowest candidates, and this is the lowest of those that ended soundly, or the simplest that ties with it. Another form lies within 3% of its energy."}, "in_the_perfect_crystal": [{"form": "in place of Cu", "r²SCAN": {"site_without_the_guest": {"neighbours": "12 Cu at a mean 2.53 Å", "Voronoi_volume_A3": 11.4}, "guest_to_neighbours_A": {"Cu": [2.58, 2.58, 2.58, 2.58, 2.58, 2.58, 2.58, 2.58, 2.58, 2.58, 2.58, 2.58]}, "guest_Voronoi_volume_A3": 12.2, "largest_move_of_the_host_A": 0.05, "guest_Bader_charge_e": 1.59}}], "at_the_boundary": [{"form": "in place of Cu, on the plane (the roomiest site)", "such_places_per_nm2": 4.34, "r²SCAN": {"site_without_the_guest": {"neighbours": "13 Cu at a mean 2.68 Å", "Voronoi_volume_A3": 13.4}, "guest_to_neighbours_A": {"Cu": [2.71, 2.71, 2.71, 2.71, 2.71, 2.71, 2.74, 2.74, 2.74, 2.74, 2.75, 2.82, 2.82]}, "guest_Voronoi_volume_A3": 14.4, "largest_move_of_the_host_A": 0.11, "guest_Bader_charge_e": 1.59, "segregation_energy_eV": -0.72}}, {"form": "in place of Cu, 1.7 Å from the plane", "such_places_per_nm2": 8.68, "r²SCAN": {"site_without_the_guest": {"neighbours": "11 Cu at a mean 2.56 Å", "Voronoi_volume_A3": 12.5}, "guest_off_that_site_A": 0.39, "guest_to_neighbours_A": {"Cu": [2.47, 2.47, 2.55, 2.65, 2.65, 2.68, 2.68, 2.74, 2.92, 2.92, 2.97, 3.03]}, "guest_Voronoi_volume_A3": 14.0, "largest_move_of_the_host_A": 0.22, "guest_Bader_charge_e": 1.59, "segregation_energy_eV": -0.4}}, {"form": "in place of Cu, 2.7 Å from the plane", "such_places_per_nm2": 8.68, "r²SCAN": {"site_without_the_guest": {"neighbours": "12 Cu at a mean 2.55 Å", "Voronoi_volume_A3": 11.8}, "guest_to_neighbours_A": {"Cu": [2.57, 2.57, 2.57, 2.58, 2.58, 2.58, 2.64, 2.64, 2.68, 2.68, 2.72, 2.75, 3.13]}, "guest_Voronoi_volume_A3": 12.8, "largest_move_of_the_host_A": 0.19, "guest_Bader_charge_e": 1.59, "segregation_energy_eV": -0.16}}, {"form": "in place of Cu, 1.3 Å from the plane", "such_places_per_nm2": 8.68, "r²SCAN": {"site_without_the_guest": {"neighbours": "12 Cu at a mean 2.56 Å", "Voronoi_volume_A3": 11.8}, "guest_to_neighbours_A": {"Cu": [2.53, 2.56, 2.57, 2.59, 2.59, 2.59, 2.62, 2.68, 2.68, 2.69, 2.71, 2.71]}, "guest_Voronoi_volume_A3": 12.8, "largest_move_of_the_host_A": 0.13, "guest_Bader_charge_e": 1.58, "segregation_energy_eV": -0.15}}, {"form": "on a site of Cu, whose atom it has pushed into a hole, 1.3 Å from the plane", "such_places_per_nm2": 8.68, "r²SCAN": {"site_without_the_guest": {"neighbours": "12 Cu at a mean 2.56 Å", "Voronoi_volume_A3": 11.8}, "guest_to_neighbours_A": {"Cu": [2.59, 2.6, 2.62, 2.62, 2.62, 2.62, 2.67, 2.72, 2.73, 2.73, 2.76, 2.8, 2.8]}, "guest_Voronoi_volume_A3": 13.3, "largest_move_of_the_host_but_for_the_pushed_atom_A": 0.56, "guest_Bader_charge_e": 1.59, "segregation_energy_eV": -0.1}}, {"form": "in place of Cu, on the plane", "such_places_per_nm2": 4.34, "r²SCAN": {"site_without_the_guest": {"neighbours": "11 Cu at a mean 2.51 Å", "Voronoi_volume_A3": 11.8}, "guest_to_neighbours_A": {"Cu": [2.53, 2.53, 2.57, 2.57, 2.57, 2.57, 2.57, 2.57, 2.57, 2.57, 2.76]}, "guest_Voronoi_volume_A3": 12.8, "largest_move_of_the_host_A": 0.08, "guest_Bader_charge_e": 1.58, "segregation_energy_eV": -0.03}}, {"form": "in place of Cu, 1.1 Å from the plane (the tightest site)", "such_places_per_nm2": 8.68, "r²SCAN": {"site_without_the_guest": {"neighbours": "10 Cu at a mean 2.46 Å", "Voronoi_volume_A3": 11.3}, "guest_to_neighbours_A": {"Cu": [2.34, 2.49, 2.49, 2.49, 2.59, 2.59, 2.61, 2.64, 2.64, 2.72]}, "guest_Voronoi_volume_A3": 13.0, "largest_move_of_the_host_A": 0.32, "guest_Bader_charge_e": 1.56, "segregation_energy_eV": 0.17}}], "lowest_form": {"segregation_energy_eV": {"r²SCAN": -0.72, "PBEsol": -0.75, "RPBE": -0.62}, "agreement": "The methods agree on the sign. In r²SCAN, PBEsol and RPBE the boundary binds the guest. They span 0.13 eV, or 17% of the largest."}, "cohesion": {"method": "The cell is parted at the weakest cut that was found for the clean boundary (others may be as weak) by 13 Å of vacuum, with a dipole correction, and relaxed. The change in the work of separation is the guest's energy on the faces less that in its lowest form at the boundary (Rice and Wang's measure), so a positive one strengthens it and a negative one embrittles it. This is ideal brittle parting, with no plasticity, and it matters only as far as the guest gathers there. r²SCAN relaxed 3 of the potential's forms on the faces.", "lab_check": "This sort passed its lab check, of the sign of a guest's effect on cohesion in metals. Most of those measurements are loose, and the size of the change is unchecked.", "with_the_guest_in_its_lowest_form_on_or_just_under_either_face": {"form": "in place of Cu, 0.3 Å beyond the outermost plane of a face", "r²SCAN": {"site_without_the_guest": {"neighbours": "6 Cu at a mean 2.46 Å"}, "guest_off_that_site_A": 0.36, "guest_to_neighbours_A": {"Cu": [2.63, 2.63, 2.65, 2.65, 2.7, 2.74]}, "largest_move_of_the_host_A": 0.08, "guest_Bader_charge_e": 1.37, "change_in_work_function_eV": -0.39, "segregation_energy_eV": -0.92}, "change_in_work_of_separation_eV_per_guest": {"r²SCAN": -0.19, "PBEsol": -0.24, "RPBE": 0.09}, "at_this_coverage": {"r²SCAN": {"J_m2": -0.04, "percent_of_the_clean_work": -1.5}}, "agreement": "The methods disagree on the sign. In r²SCAN and PBEsol it lowers the work of separation of the boundary. In RPBE it raises the work of separation of the boundary. They span 0.33 eV, or 137% of the largest."}, "with_the_guest_left_where_that_cut_finds_it": {"form": "in place of Cu, in the outermost plane of a face", "r²SCAN": {"site_without_the_guest": {"neighbours": "7 Cu at a mean 2.48 Å"}, "guest_off_that_site_A": 0.4, "guest_to_neighbours_A": {"Cu": [2.66, 2.67, 2.67, 2.67, 2.67, 2.69, 2.83]}, "largest_move_of_the_host_A": 0.17, "guest_Bader_charge_e": 1.44, "change_in_work_function_eV": -0.28, "segregation_energy_eV": -0.91}, "change_in_work_of_separation_eV_per_guest": {"r²SCAN": -0.18, "PBEsol": -0.22, "RPBE": 0.07}, "at_this_coverage": {"r²SCAN": {"J_m2": -0.04, "percent_of_the_clean_work": -1.4}}, "agreement": "The methods disagree on the sign. In r²SCAN and PBEsol it lowers the work of this parting, which isn't the easiest. In RPBE it raises the work of this parting, which isn't the easiest. They span 0.29 eV, or 132% of the largest."}}, "structure": {"about": "The lowest form at the boundary, relaxed in r²SCAN, in Å, from the guest outwards. The boundary is normal to z.", "cell": [[5.363, 6.446, 0.0], [-5.363, 6.446, 0.0], [0.0, 0.0, 25.242]], "atoms": "Mg 0.00 0.00 0.00; Cu 1.81 1.53 1.30; Cu -1.81 1.53 1.30; Cu 1.81 1.53 -1.30; Cu -1.81 1.53 -1.30; Cu 0.00 -2.45 -1.15; Cu 0.00 -2.45 1.15; Cu -1.80 -0.93 1.84; Cu 1.80 -0.93 -1.84; Cu 1.80 -0.93 1.84; Cu -1.80 -0.93 -1.84; Cu 0.00 2.75 0.00; Cu 0.00 0.53 2.77; Cu 0.00 0.53 -2.77; Cu 3.52 0.01 0.00; Cu -3.52 0.01 0.00; Cu 0.00 3.01 2.45; Cu 0.00 3.01 -2.45; Cu 0.00 -1.91 -3.46; Cu 0.00 -1.91 3.46; Cu 1.78 -3.76 0.00; Cu -1.78 -3.76 0.00; Cu 3.59 0.51 2.74; Cu -3.59 0.51 2.74; Cu 3.59 0.51 -2.74; Cu -3.59 0.51 -2.74; Cu 1.81 4.05 1.14; Cu -1.81 4.05 1.14; Cu 1.81 4.05 -1.14; Cu -1.81 4.05 -1.14; Cu 1.79 -3.44 -2.47; Cu 1.79 -3.44 2.47; Cu -1.79 -3.44 -2.47; Cu -1.79 -3.44 2.47; Cu 1.79 2.00 3.84; Cu -1.79 2.00 3.84; Cu 1.79 2.01 -3.84; Cu -1.79 2.01 -3.84; Cu 1.80 -0.44 4.32; Cu -1.80 -0.44 4.32; Cu 1.80 -0.44 -4.32; Cu -1.80 -0.44 -4.32; Cu 0.00 -4.96 -1.27; Cu 0.00 -4.96 1.27; Cu 3.59 -1.92 -3.46; Cu 3.59 -1.92 3.46; Cu -3.59 -1.92 3.46; Cu -3.59 -1.92 -3.46; Cu 0.00 1.03 5.29; Cu 0.00 1.03 -5.29; Cu 0.00 5.52 1.73; Cu 0.00 5.52 -1.73; Cu 0.00 -4.44 -3.83; Cu 0.00 -4.44 3.83; Cu 1.79 -2.92 -4.90; Cu 1.79 -2.92 4.90; Cu -1.79 -2.93 4.90; Cu -1.79 -2.92 -4.90; Cu 0.00 3.51 4.90; Cu 0.00 3.51 -4.90; Cu 0.00 -1.43 5.88; Cu 0.00 -1.43 -5.88; Cu 3.58 1.03 5.28; Cu -3.58 1.03 5.28; Cu 3.58 1.03 -5.28; Cu -3.58 1.03 -5.28; Cu 1.79 0.04 6.78; Cu -1.79 0.04 6.78; Cu -1.79 0.04 -6.78; Cu 1.79 0.04 -6.78; Cu 3.58 -1.43 5.87; Cu -3.58 -1.43 5.87; Cu 3.58 -1.43 -5.87; Cu -3.58 -1.43 -5.87; Cu 1.79 2.53 6.33; Cu -1.79 2.53 6.33; Cu -1.79 2.53 -6.33; Cu 1.79 2.53 -6.33; Cu 0.00 6.00 4.30; Cu 0.00 6.00 -4.30; Cu 0.00 -3.92 6.32; Cu 0.00 -3.92 -6.32; Cu 0.00 1.54 7.75; Cu 0.00 1.53 -7.75; Cu 1.79 -2.42 7.37; Cu -1.79 -2.42 7.37; Cu 1.79 -2.42 -7.37; Cu -1.79 -2.42 -7.37; Cu 0.00 4.03 7.37; Cu 0.00 -0.95 8.35; Cu 0.00 4.03 -7.37; Cu 0.00 -0.95 -8.35; Cu 3.58 1.54 7.75; Cu -3.58 1.54 7.75; Cu -3.58 1.54 -7.75; Cu 3.58 1.54 -7.75; Cu 3.58 -0.95 8.35; Cu -3.58 -0.95 8.35; Cu 3.58 -0.95 -8.35; Cu -3.58 -0.95 -8.35; Cu 0.00 -6.41 6.77; Cu 0.00 -6.41 -6.77; Cu 1.79 0.52 9.19; Cu -1.79 0.52 9.19; Cu 1.79 0.52 -9.19; Cu -1.79 0.52 -9.19; Cu 0.00 -3.39 8.81; Cu 0.00 -3.39 -8.81; Cu 1.79 3.05 8.81; Cu -1.79 3.05 8.81; Cu -1.79 3.05 -8.82; Cu 1.79 3.05 -8.82; Cu 1.79 -1.90 9.91; Cu -1.79 -1.90 9.91; Cu 1.79 -1.90 -9.91; Cu -1.79 -1.90 -9.91; Cu 0.00 2.05 10.17; Cu 0.00 2.05 -10.18; Cu 0.00 -0.47 10.88; Cu 0.00 -0.47 -10.89; Cu 0.00 4.55 9.91; Cu 0.00 4.55 -9.91; Cu 0.00 -5.92 9.19; Cu 0.00 -5.92 -9.19; Cu 3.58 2.05 10.17; Cu -3.58 2.05 10.17; Cu 3.58 2.05 -10.18; Cu -3.58 2.05 -10.18; Cu 3.57 -0.47 10.88; Cu -3.58 -0.47 10.88; Cu 3.57 -0.47 -10.89; Cu -3.58 -0.47 -10.89; Cu 1.79 1.03 11.49; Cu -1.79 1.03 11.49; Cu 1.79 1.03 -11.49; Cu -1.79 1.03 -11.49; Cu 0.00 -2.89 11.35; Cu 0.00 -2.89 -11.35; Cu 1.79 3.55 11.35; Cu -1.79 3.55 11.35; Cu 1.79 3.55 -11.35; Cu -1.79 3.55 -11.35; Cu 0.00 -5.42 11.49; Cu 0.00 -5.42 -11.49; Cu 1.79 -1.40 12.62; Cu -1.79 -1.40 12.62; Cu 0.00 2.37 12.62; Cu 1.79 -4.08 12.62; Cu -1.79 -4.08 12.62; Cu 0.00 5.05 12.62"}, "run_times": ["relaxations with the learned potential PET-MAD, which propose the guest's sites, 3 runs (108 to 150 atoms): 98 to 176 s each on 16 vCPUs (AMD EPYC, Intel Xeon).", "r²SCAN relaxation, 4 runs (108 to 109 atoms): 95 to 590 s each on 8 vCPUs (AMD EPYC).", "r²SCAN single point, with a search for lower electronic states, in the DFT code, 10 runs (108 to 151 atoms): 354 to 1,497 s each on 16 vCPUs (AMD EPYC, Intel Xeon).", "r²SCAN single point, with a search for lower electronic states, in the DFT code (108 atoms): 30 s on one H200.", "PBEsol stresses of the perfect crystal, for its lattice, in the DFT code (1 atoms): 4 s on 16 vCPUs (AMD EPYC).", "PBEsol single point, with a search for lower electronic states, in the DFT code, 2 runs (108 atoms): 319 to 541 s each on 8 vCPUs (AMD EPYC).", "RPBE stresses of the perfect crystal, for its lattice, in the DFT code (1 atoms): 5 s on 16 vCPUs (AMD EPYC).", "RPBE single point, with a search for lower electronic states, in the DFT code, 2 runs (108 atoms): 466 to 658 s each on 8 vCPUs (AMD EPYC).", "r²SCAN relaxation, 10 runs (150 to 151 atoms): 125 to 415 s each on 16 vCPUs (AMD EPYC, Intel Xeon).", "PBEsol single point, with a search for lower electronic states, in the DFT code, 3 runs (150 atoms): 27 to 30 s each on one H100.", "PBEsol single point, with a search for lower electronic states, in the DFT code, 2 runs (150 atoms): 21 to 34 s each on one H200.", "RPBE single point, with a search for lower electronic states, in the DFT code, 3 runs (150 atoms): 26 to 35 s each on one H100.", "RPBE single point, with a search for lower electronic states, in the DFT code, 2 runs (150 atoms): 21 to 28 s each on one H200.", "r²SCAN relaxation (150 atoms): 16 s on one H200.", "r²SCAN relaxation, 4 runs (150 to 151 atoms): 16 to 22 s each on one H100.", "r²SCAN single point, with a search for lower electronic states, in the DFT code, 2 runs (150 atoms): 66 to 73 s each on one H100."]}